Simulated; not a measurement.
{"material": "I4/mcm Ta₂B(211) on P3₂21 SiO₂(01-11)", "family": "metals on semiconductors and insulators", "design": {"substrate": "SiO2", "film": "Ta2B", "fit": 1}, "method": "One abrupt interface between two stoichiometric slabs in vacuum, at 0 K, with the film strained to the substrate. Indices are on the axes of each space group's standard setting. Each crystal was relaxed beforehand in r²SCAN+rVV10 in VASP. The learned potential PET-MAD ranked its faces and endings, and with D3 chose the arrangement, and but for magnetic metals and some other magnets set the film's thinning and inner displacements and each slab's far face, which DFT holds as they are. r²SCAN+rVV10 in our DFT code (PAW, 480 eV, dipole correction) relaxed up to 6 Å on each side of the interface, and the same atoms of each slab alone, for up to three pairs of endings. The values are those of the pair with the highest work of separation less the cost of its two cuts, which is the potential's. That pair's bare substrate is then looked up in a table, made once beforehand, of the slabs that this library's calculations relaxed for the same cut of that face. The lowest in the same cell and on the same k-mesh is taken, unless one on another mesh, or in a smaller cell that tiles this one, is clearly lower. Any with more paired anions is passed over. The table's slab is run as it stands, in this cell and on this k-mesh, and here it's 0.73 J/m² lower than the search's own. So the work of separation, the substrate's bare levels and the dipole are that slab's. The bare film is the search's own, and may not be its lowest. The field that carries the joined cell's band edges to the interface is still fitted with the search's own slab. Band edges are those of the unstrained bulk crystals in HSE06, plus any spin–orbit shift, lined up by the atoms' potentials in each slab's middle, and followed to the interface along any field there.", "check_against_measurements": {"summary": "The barriers were compared with published measurements on 249 pairs, whatever face was measured and with a pair's two barriers related by its measured gap, and were 0.45 eV off for electrons and 0.53 for holes (root mean square), with the largest misses on wide gaps. Their differences between two substrates under one metal beat predicting none, though for electrons only narrowly without the gaps of over 5 eV, but those between two metals on one substrate didn't: they were 0.44 eV off against 0.38, though 70% of those measured at 0.2 eV or more had the right sign. The works were compared with those of 62 pairs, mostly from liquid drops on ceramics or glass and then raised by 28% (the median by which the solid metals' calculated surface energies exceed their liquids' measured surface tensions), and were 0.76 J/m² too high on average, most of all on nitrides, SiC and diamond, and their differences were worse than predicting none (1.04 against 0.54 J/m²). The dipole is unchecked. Where two metals' barriers were calculated to differ by 0.65 eV or more, the measured difference was typically a third of that, so a ranking of metals is the calculation's, and may not hold in real contacts. The 25 electron barriers that were calculated at 0.6 eV or less, with 1.5 eV or more for holes, were 0.5 eV too low on average. About a fifth of the library was added after this comparison: most of its magnets, ordered alloys and semimetals, every crystal of over 24 atoms, and those with Pr, Nd or a noble gas. Eleven electron barriers with those metals, seven of them Cr's, were then 0.77 eV off, or 0.43 without Cr on BN, which was 2.2 eV too low. Three more were stopped unfinished.", "properties": {"electron barrier": {"bar": "missed, with an error in a change of substrate of 0.63 eV, against a bar of 0.40 and 1.31 for predicting no change", "least_change_taken_as_resolved": "0.65 eV"}, "hole barrier": {"bar": "missed, with an error in a change of substrate of 0.80 eV, against a bar of 0.40 and 1.71 for predicting no change", "least_change_taken_as_resolved": "0.8 eV"}}, "failed": {"a barrier's change between two metals on one substrate": "an error of 0.44 eV, against a bar of 0.40 and 0.38 for predicting no change", "work of separation": "an error in a change of 1.04 J/m², against a bar of 0.45 and 0.54 for predicting no change"}}, "known_limit": "Against measurements of liquid metals on crystals with a gap, this method's works of separation did worse than predicting no change. They are those of ideal, clean faces, and can be many times the measured ones, above all on diamond, SiC and nitrides.", "warnings": ["Nothing tests how far the two crystals would react in time, or whether this interface could be grown. Other faces, endings or oxygen contents can give very different values."], "caution": "Some of these results are doubtful; see the notes after them.", "substrate": {"formula": "SiO2", "space_group": "P3_221", "lattice_lengths_A": [4.874, 4.874, 5.383], "face": "(01-11)", "cells_in_the_ending": 1, "outer_planes_before_relaxing": "O, SiO at 0.9 Å, SiO₂ at 1.3 Å, SiO at 1.7 Å", "on_the_relaxed_bare_face": "each element's outermost atom lies at a depth of 0.0 Å for O and 0.9 Å for Si", "hse06_gap_eV": 7.86, "r2scan_rvv10_gap_without_spin_orbit_coupling_eV": 6.59, "spin_orbit_coupling_included": false, "bare_ionisation_energy_eV": 9.21, "bare_electron_affinity_eV": 1.35}, "film": {"formula": "Ta2B", "space_group": "I4/mcm", "lattice_lengths_A": [5.768, 5.768, 4.861], "face": "(211)", "cells_in_the_ending": 1, "outer_planes_before_relaxing": "TaB, Ta₂ at 0.6 Å, TaB at 1.0 Å, TaB at 2.4 Å", "on_the_relaxed_bare_face": "each element's outermost atom lies at a depth of 0.0 Å for B and 0.0 Å for Ta", "note": "The lattice lengths are the unstrained crystal's, and the bare levels the strained film's.", "bare_work_function_eV": 4.57}, "fit": "3 cells of Ta₂B(211) on 3 of SiO₂(01-11), with [01-1] along [1-213], in 100.0 Å² and 270 atoms; the film is strained by −1.1% and −5.0% in the plane and +1.9% along its normal", "values": {"electron_barrier_eV": 2.76, "hole_barrier_eV": 5.1, "work_of_separation_J_per_m2": 2.01, "shortest_distance_across_A": 1.97, "interface_dipole_eV": 0.46}, "standard_errors": {"electron_barrier_eV": 0.08, "hole_barrier_eV": 0.08, "interface_dipole_eV": 0.08}, "definitions": {"electron_barrier_eV": "The substrate's conduction edge less the Fermi level.", "hole_barrier_eV": "The Fermi level less the substrate's valence edge.", "work_of_separation_J_per_m2": "The energy to part the interface into two relaxed slabs, with the film still strained.", "shortest_distance_across_A": "The shortest distance between an atom of the substrate and one of the film.", "interface_dipole_eV": "How far joining raises the film's levels against the substrate's, from where a common vacuum level puts them.", "standard_errors": "Rough allowances for tied endings, a field in a slab, charge in r²SCAN's bands or a semimetal's gap on the k-mesh. They aren't statistical, and leave out the method's own error."}, "search": ["the learned potential PET-MAD, with D3's dispersion, relaxed 32 placings, and has a work of separation of 2.80 J/m² for this one, against its own bare slabs", "SiO₂ ends, before relaxing and in one cell of its face, in O, SiO at 0.9 Å, SiO₂ at 1.3 Å, SiO at 1.7 Å", "Ta₂B ends, before relaxing and in one cell of its face, in TaB, Ta₂ at 0.6 Å, TaB at 1.0 Å, TaB at 2.4 Å"], "other_endings": [], "bonding": "shortest distance across 1.97 Å (B–Si, the film's atom first); contacts within 1.17 times their covalent radii and 0.7 Å of both atoms' shortest: B–Si 1.0 per nm² at 1.97 Å, Ta–O 10.0 per nm² at 2.09–2.58 Å, Ta–Si 3.0 per nm² at 2.52–2.97 Å", "structure": {"cell_A": [[-2.437, 6.84, 0.0], [-12.185, -6.84, 0.0], [0.0, 0.0, 46.08]], "symbols": "O Si O O Si O O Si O O Si O O Si O O Si O O Si O O Si O O Si O O Si O O Si O O Si O O Si O O Si O O Si O O Si O O Si O O Si O O Si O O Si O O Si O O Si O O Si O O Si O O Si O O Si O O Si O O Si O O Si O O Si O O Si O O Si O O Si O O Si O O Si O O Si O O Si O O Si O O Si O O Si O O Si O O Si O O Si O O Si O O Si O O Si O O Si O O Si O O Si O O Si O O Si O O Si O O Si O O Si O B Ta Ta Ta Ta B B Ta Ta Ta Ta B B Ta Ta Ta Ta B B Ta Ta Ta Ta B B Ta Ta Ta Ta B B Ta Ta Ta Ta B B Ta Ta Ta Ta B B Ta Ta Ta Ta B B Ta Ta Ta Ta B B Ta Ta Ta Ta B B Ta Ta Ta Ta B B Ta Ta Ta Ta B B Ta Ta Ta Ta B B Ta Ta Ta Ta B B Ta Ta Ta Ta B B Ta Ta Ta Ta B B Ta Ta Ta Ta B B Ta Ta Ta Ta B", "substrate_atoms": 162, "positions_from_the_learned_potential_A": [[-3.77, -1.36, 6.71], [-5.94, 0.56, 8.68], [-7.94, 3.47, 7.51], [-4.99, 1.62, 7.98], [-4.58, -2.02, 7.83], [-7.45, 0.99, 8.53], [-3.23, 5.86, 8.62], [-8.44, 2.27, 8.4], [-6.17, 4.31, 9.19], [-8.65, 2.71, 9.96], [-6.15, 4.7, 10.72], [-5.6, 0.84, 10.63], [-2.73, -0.87, 11.0], [-4.7, 2.24, 11.15], [-5.13, -1.7, 11.35], [-5.73, 3.39, 11.58], [-1.28, -0.51, 11.57], [-8.64, 1.92, 12.41], [-1.33, -0.19, 13.15], [-8.62, 2.18, 14.0], [-3.2, -1.73, 14.15], [-7.66, 3.44, 14.32], [-2.26, -0.44, 14.44], [-5.22, 2.52, 14.55], [-8.07, 0.85, 14.73], [-6.18, 3.78, 14.87], [-1.33, -0.68, 15.73], [-6.2, 4.04, 16.47], [-1.31, -0.42, 17.32], [-8.07, 2.51, 17.47], [-5.22, 0.84, 17.64], [-7.14, 3.8, 17.76], [-2.78, -0.09, 17.87], [-3.2, 5.08, 18.05], [-8.62, 1.18, 18.2], [-6.2, 3.55, 19.05], [-8.64, 1.44, 19.79], [-6.12, 3.89, 20.63], [-0.64, -0.01, 21.03], [-5.17, 5.19, 20.91], [-4.59, 1.3, 21.16], [-5.14, -2.61, 21.26], [-5.52, 2.6, 21.39], [-3.71, 5.44, 21.53], [-8.6, 0.91, 22.37], [-3.74, 5.51, 23.14], [-8.66, 1.3, 23.93], [-5.55, 3.96, 24.22], [-7.66, 2.51, 24.24], [-4.67, 5.28, 24.42], [-5.32, 1.36, 24.24], [-3.21, -0.26, 24.6], [-6.16, 2.62, 24.97], [-3.74, 5.26, 25.75], [-13.51, -1.36, 6.71], [-1.07, 0.56, 8.68], [-3.07, 3.47, 7.51], [-12.3, -5.22, 7.98], [-2.14, 4.82, 7.83], [-2.57, 0.99, 8.53], [-10.54, -0.98, 8.62], [-3.56, 2.27, 8.4], [-13.48, -2.53, 9.19], [-3.77, 2.71, 9.96], [-13.46, -2.14, 10.72], [-0.72, 0.84, 10.63], [-12.47, -0.87, 11.0], [-12.01, -4.6, 11.15], [-2.69, 5.14, 11.35], [-13.04, -3.45, 11.58], [-11.03, -0.51, 11.57], [-3.77, 1.92, 12.41], [-11.08, -0.19, 13.15], [-3.74, 2.18, 14.0], [-12.95, -1.73, 14.15], [-2.78, 3.44, 14.32], [-12.01, -0.44, 14.44], [-12.53, -4.32, 14.55], [-3.2, 0.85, 14.73], [-13.49, -3.06, 14.87], [-11.08, -0.68, 15.73], [-13.51, -2.8, 16.47], [-11.05, -0.42, 17.32], [-3.2, 2.51, 17.47], [-0.35, 0.84, 17.64], [-2.26, 3.8, 17.76], [-12.53, -0.09, 17.87], [-10.51, -1.76, 18.05], [-3.74, 1.18, 18.2], [-1.33, 3.55, 19.05], [-3.77, 1.44, 19.79], [-13.48, -2.97, 20.61], [-10.57, -0.02, 20.96], [-12.52, -1.7, 20.89], [-11.93, -5.51, 21.14], [-2.77, 4.19, 21.15], [-12.91, -4.26, 21.39], [-11.07, -1.43, 21.53], [-3.51, 1.2, 22.39], [-11.26, -1.44, 23.15], [-3.75, 1.14, 23.98], [-12.89, -2.76, 24.95], [-2.98, 2.32, 24.9], [-12.17, -1.37, 24.46], [-12.72, -5.24, 24.32], [-13.35, -0.3, 24.36], [-1.33, 2.55, 25.42], [-11.2, -1.04, 25.72], [-8.64, -1.36, 6.71], [-10.82, 0.56, 8.68], [-10.38, -3.37, 7.51], [-9.86, 1.62, 7.98], [-9.45, -2.02, 7.83], [-12.32, 0.99, 8.53], [-5.67, -0.98, 8.62], [-10.88, -4.57, 8.4], [-8.6, -2.53, 9.19], [-11.08, -4.13, 9.96], [-8.59, -2.14, 10.72], [-10.47, 0.84, 10.63], [-7.6, -0.87, 11.0], [-9.58, 2.24, 11.15], [-10.01, -1.7, 11.35], [-8.17, -3.45, 11.58], [-6.15, -0.51, 11.57], [-11.08, -4.92, 12.41], [-6.2, -0.19, 13.15], [-11.05, -4.66, 14.0], [-8.07, -1.73, 14.15], [-10.09, -3.4, 14.32], [-7.14, -0.44, 14.44], [-10.09, 2.52, 14.55], [-12.95, 0.85, 14.73], [-8.62, -3.06, 14.87], [-6.2, -0.68, 15.73], [-8.64, -2.8, 16.47], [-6.18, -0.42, 17.32], [-10.51, -4.33, 17.47], [-10.09, 0.84, 17.64], [-9.57, -3.04, 17.76], [-7.66, -0.09, 17.87], [-5.64, -1.76, 18.05], [-11.05, -5.66, 18.2], [-8.64, -3.29, 19.05], [-11.08, -5.4, 19.79], [-8.55, -2.96, 20.62], [-5.54, -0.0, 21.15], [-7.57, -1.69, 20.86], [-9.56, 1.24, 21.1], [-10.01, -2.6, 21.2], [-7.96, -4.25, 21.39], [-6.16, -1.41, 21.59], [-10.91, -5.48, 22.41], [-6.46, -1.38, 23.2], [-11.19, -5.6, 23.99], [-8.4, -2.69, 24.52], [-10.21, -4.66, 24.97], [-7.37, -1.44, 24.5], [-10.18, 1.62, 24.37], [-8.21, -0.04, 24.81], [-8.61, -4.15, 25.26], [-6.48, -1.38, 25.87], [-3.55, 2.07, 39.37], [-14.45, 0.08, 39.31], [-1.29, 2.76, 39.22], [-3.45, 4.38, 39.03], [-2.47, 0.06, 38.74], [-13.21, -1.83, 38.66], [-3.27, 6.09, 37.21], [-3.49, 1.95, 37.05], [-4.99, 4.49, 36.8], [-0.62, 1.59, 36.8], [-2.05, 4.11, 36.44], [-2.34, -0.02, 36.3], [-4.42, 0.98, 34.95], [-3.12, 6.02, 34.81], [-2.1, 1.75, 34.46], [-4.29, 3.29, 34.46], [-3.27, -0.99, 34.07], [-2.09, 4.1, 33.88], [-3.92, 5.0, 32.72], [-4.36, 0.97, 32.53], [-13.88, -1.06, 32.15], [-1.41, 0.54, 32.14], [-2.88, 3.06, 31.79], [-3.14, -1.02, 31.69], [-1.22, 2.28, 30.29], [-3.93, 4.99, 30.19], [-2.93, 0.65, 29.82], [-13.2, -2.24, 29.79], [-12.22, -6.55, 29.61], [-2.75, 3.02, 29.36], [-4.95, 4.03, 28.07], [-1.1, 2.16, 27.92], [-2.57, 4.74, 27.47], [-2.25, -0.51, 27.35], [-3.71, 2.19, 27.13], [-12.1, -6.58, 27.35], [-11.68, -2.49, 39.37], [-10.39, 2.36, 39.31], [-9.41, -1.8, 39.22], [-11.57, -0.18, 39.03], [-10.59, -4.5, 38.74], [-9.15, 0.45, 38.66], [-11.39, 1.53, 37.21], [-11.61, -2.61, 37.05], [-13.11, -0.08, 36.8], [-8.74, -2.97, 36.8], [-10.17, -0.45, 36.44], [-10.46, -4.58, 36.3], [-12.54, -3.58, 34.95], [-11.25, 1.46, 34.81], [-10.23, -2.81, 34.46], [-12.42, -1.27, 34.46], [-11.4, -5.55, 34.07], [-10.21, -0.46, 33.88], [-12.04, 0.43, 32.72], [-12.48, -3.59, 32.53], [-9.82, 1.22, 32.14], [-9.53, -4.02, 32.13], [-11.0, -1.49, 31.78], [-11.26, -5.57, 31.68], [-9.33, -2.28, 30.3], [-12.04, 0.44, 30.17], [-11.06, -3.88, 29.82], [-9.13, 0.05, 29.75], [-8.16, -4.26, 29.5], [-10.88, -1.53, 29.33], [-13.09, -0.48, 27.99], [-9.21, -2.34, 27.96], [-10.69, 0.12, 27.42], [-10.43, -5.03, 27.38], [-11.88, -2.4, 27.21], [-8.09, -4.33, 27.15], [-7.61, -0.21, 39.37], [-6.33, 4.64, 39.31], [-5.35, 0.48, 39.22], [-7.51, 2.1, 39.03], [-6.53, -2.22, 38.74], [-5.08, 2.73, 38.66], [-7.33, 3.81, 37.21], [-7.55, -0.33, 37.05], [-9.05, 2.2, 36.8], [-4.68, -0.69, 36.8], [-6.11, 1.83, 36.44], [-6.4, -2.3, 36.3], [-8.48, -1.3, 34.95], [-7.18, 3.74, 34.81], [-6.16, -0.53, 34.46], [-8.35, 1.01, 34.46], [-7.34, -3.27, 34.07], [-6.15, 1.82, 33.88], [-7.98, 2.72, 32.72], [-8.42, -1.31, 32.53], [-5.76, 3.5, 32.16], [-5.48, -1.75, 32.13], [-6.94, 0.78, 31.78], [-7.24, -3.29, 31.65], [-5.29, -0.01, 30.27], [-7.99, 2.69, 30.18], [-7.0, -1.62, 29.8], [-5.06, 2.3, 29.81], [-4.11, -1.99, 29.6], [-6.8, 0.71, 29.35], [-9.01, 1.77, 27.87], [-5.08, -0.09, 27.9], [-6.6, 2.4, 27.55], [-6.28, -2.78, 27.4], [-7.77, -0.13, 27.14], [-3.97, -2.12, 27.32]], "relaxed_positions_A": [[-3.77, -1.36, 6.71], [-5.94, 0.56, 8.68], [-7.94, 3.47, 7.51], [-4.99, 1.62, 7.98], [-4.58, -2.02, 7.83], [-7.45, 0.99, 8.53], [-3.23, 5.86, 8.62], [-8.44, 2.27, 8.4], [-6.17, 4.31, 9.19], [-8.65, 2.71, 9.96], [-6.15, 4.7, 10.72], [-5.6, 0.84, 10.63], [-2.73, -0.87, 11.0], [-4.7, 2.24, 11.15], [-5.13, -1.7, 11.35], [-5.73, 3.39, 11.58], [-1.28, -0.51, 11.57], [-8.64, 1.92, 12.41], [-1.33, -0.19, 13.15], [-8.62, 2.18, 14.0], [-3.2, -1.73, 14.15], [-7.66, 3.44, 14.32], [-2.26, -0.44, 14.44], [-5.22, 2.52, 14.55], [-8.07, 0.85, 14.73], [-6.18, 3.78, 14.87], [-1.33, -0.68, 15.73], [-6.2, 4.04, 16.47], [-1.31, -0.42, 17.32], [-8.07, 2.51, 17.47], [-5.22, 0.84, 17.64], [-7.14, 3.8, 17.76], [-2.78, -0.09, 17.87], [-3.2, 5.08, 18.05], [-8.62, 1.18, 18.2], [-6.2, 3.55, 19.05], [-8.64, 1.44, 19.79], [-6.11, 3.9, 20.64], [-0.62, -0.02, 21.05], [-5.15, 5.19, 20.89], [-4.58, 1.31, 21.18], [-5.14, -2.6, 21.24], [-5.52, 2.6, 21.38], [-3.7, 5.44, 21.57], [-8.58, 0.9, 22.36], [-3.75, 5.48, 23.17], [-8.66, 1.28, 23.93], [-5.58, 3.98, 24.27], [-7.67, 2.5, 24.25], [-4.68, 5.28, 24.47], [-5.3, 1.39, 24.28], [-3.18, -0.23, 24.59], [-6.19, 2.63, 25.01], [-3.73, 5.26, 25.78], [-13.51, -1.36, 6.71], [-1.07, 0.56, 8.68], [-3.07, 3.47, 7.51], [-12.3, -5.22, 7.98], [-2.14, 4.82, 7.83], [-2.57, 0.99, 8.53], [-10.54, -0.98, 8.62], [-3.56, 2.27, 8.4], [-13.48, -2.53, 9.19], [-3.77, 2.71, 9.96], [-13.46, -2.14, 10.72], [-0.72, 0.84, 10.63], [-12.47, -0.87, 11.0], [-12.01, -4.6, 11.15], [-2.69, 5.14, 11.35], [-13.04, -3.45, 11.58], [-11.03, -0.51, 11.57], [-3.77, 1.92, 12.41], [-11.08, -0.19, 13.15], [-3.74, 2.18, 14.0], [-12.95, -1.73, 14.15], [-2.78, 3.44, 14.32], [-12.01, -0.44, 14.44], [-12.53, -4.32, 14.55], [-3.2, 0.85, 14.73], [-13.49, -3.06, 14.87], [-11.08, -0.68, 15.73], [-13.51, -2.8, 16.47], [-11.05, -0.42, 17.32], [-3.2, 2.51, 17.47], [-0.35, 0.84, 17.64], [-2.26, 3.8, 17.76], [-12.53, -0.09, 17.87], [-10.51, -1.76, 18.05], [-3.74, 1.18, 18.2], [-1.33, 3.55, 19.05], [-3.77, 1.44, 19.79], [-13.47, -2.98, 20.62], [-10.58, -0.0, 20.95], [-12.5, -1.71, 20.86], [-11.91, -5.52, 21.17], [-2.76, 4.19, 21.15], [-12.9, -4.27, 21.38], [-11.07, -1.42, 21.54], [-3.5, 1.23, 22.4], [-11.27, -1.45, 23.15], [-3.73, 1.18, 24.01], [-12.86, -2.73, 25.02], [-2.94, 2.36, 24.89], [-12.14, -1.36, 24.49], [-12.69, -5.2, 24.29], [-13.32, -0.28, 24.36], [-1.28, 2.53, 25.45], [-11.15, -1.01, 25.72], [-8.64, -1.36, 6.71], [-10.82, 0.56, 8.68], [-10.38, -3.37, 7.51], [-9.86, 1.62, 7.98], [-9.45, -2.02, 7.83], [-12.32, 0.99, 8.53], [-5.67, -0.98, 8.62], [-10.88, -4.57, 8.4], [-8.6, -2.53, 9.19], [-11.08, -4.13, 9.96], [-8.59, -2.14, 10.72], [-10.47, 0.84, 10.63], [-7.6, -0.87, 11.0], [-9.58, 2.24, 11.15], [-10.01, -1.7, 11.35], [-8.17, -3.45, 11.58], [-6.15, -0.51, 11.57], [-11.08, -4.92, 12.41], [-6.2, -0.19, 13.15], [-11.05, -4.66, 14.0], [-8.07, -1.73, 14.15], [-10.09, -3.4, 14.32], [-7.14, -0.44, 14.44], [-10.09, 2.52, 14.55], [-12.95, 0.85, 14.73], [-8.62, -3.06, 14.87], [-6.2, -0.68, 15.73], [-8.64, -2.8, 16.47], [-6.18, -0.42, 17.32], [-10.51, -4.33, 17.47], [-10.09, 0.84, 17.64], [-9.57, -3.04, 17.76], [-7.66, -0.09, 17.87], [-5.64, -1.76, 18.05], [-11.05, -5.66, 18.2], [-8.64, -3.29, 19.05], [-11.08, -5.4, 19.79], [-8.54, -2.95, 20.63], [-5.53, 0.0, 21.13], [-7.56, -1.68, 20.82], [-9.55, 1.24, 21.11], [-10.01, -2.58, 21.19], [-7.95, -4.24, 21.39], [-6.16, -1.4, 21.59], [-10.88, -5.47, 22.41], [-6.47, -1.39, 23.18], [-11.15, -5.57, 24.01], [-8.4, -2.73, 24.46], [-10.18, -4.63, 24.95], [-7.38, -1.48, 24.48], [-10.19, 1.59, 24.32], [-8.21, -0.07, 24.78], [-8.58, -4.18, 25.26], [-6.52, -1.46, 25.85], [-3.49, 2.08, 39.42], [-14.39, 0.09, 39.36], [-1.22, 2.77, 39.27], [-3.38, 4.39, 39.08], [-2.4, 0.07, 38.79], [-13.14, -1.82, 38.71], [-3.2, 6.1, 37.27], [-3.42, 1.96, 37.1], [-4.92, 4.49, 36.85], [-0.55, 1.6, 36.85], [-1.98, 4.12, 36.49], [-2.28, -0.01, 36.35], [-4.36, 0.99, 35.0], [-3.06, 6.03, 34.86], [-2.04, 1.76, 34.51], [-4.23, 3.3, 34.51], [-3.21, -0.98, 34.13], [-2.02, 4.11, 33.93], [-3.85, 5.0, 32.77], [-4.29, 0.98, 32.58], [-13.83, -1.03, 32.22], [-1.37, 0.54, 32.2], [-2.81, 3.09, 31.83], [-3.15, -0.98, 31.7], [-1.12, 2.28, 30.39], [-3.88, 5.01, 30.25], [-2.89, 0.71, 29.88], [-13.15, -2.23, 29.85], [-12.18, -6.54, 29.63], [-2.74, 3.07, 29.38], [-4.84, 4.03, 28.17], [-1.06, 2.21, 27.95], [-2.5, 4.78, 27.46], [-2.21, -0.49, 27.42], [-3.68, 2.22, 27.17], [-12.03, -6.57, 27.41], [-11.61, -2.48, 39.42], [-10.33, 2.37, 39.36], [-9.35, -1.79, 39.27], [-11.51, -0.17, 39.08], [-10.53, -4.49, 38.79], [-9.08, 0.46, 38.71], [-11.33, 1.54, 37.27], [-11.55, -2.6, 37.1], [-13.04, -0.07, 36.85], [-8.67, -2.96, 36.85], [-10.11, -0.44, 36.49], [-10.4, -4.57, 36.35], [-12.48, -3.57, 35.0], [-11.18, 1.47, 34.86], [-10.16, -2.8, 34.51], [-12.35, -1.26, 34.51], [-11.33, -5.54, 34.13], [-10.15, -0.45, 33.93], [-11.98, 0.44, 32.77], [-12.42, -3.58, 32.58], [-9.77, 1.24, 32.2], [-9.49, -4.02, 32.18], [-10.94, -1.47, 31.83], [-11.26, -5.53, 31.7], [-9.24, -2.28, 30.39], [-11.99, 0.46, 30.24], [-11.01, -3.83, 29.88], [-9.09, 0.06, 29.82], [-8.12, -4.25, 29.5], [-10.85, -1.5, 29.36], [-12.98, -0.47, 28.13], [-9.13, -2.32, 28.02], [-10.59, 0.15, 27.46], [-10.35, -5.03, 27.5], [-11.8, -2.36, 27.23], [-8.05, -4.28, 27.16], [-7.55, -0.2, 39.42], [-6.26, 4.65, 39.36], [-5.29, 0.49, 39.27], [-7.44, 2.11, 39.08], [-6.47, -2.21, 38.79], [-5.02, 2.74, 38.71], [-7.27, 3.82, 37.27], [-7.49, -0.32, 37.1], [-8.98, 2.21, 36.85], [-4.61, -0.68, 36.85], [-6.04, 1.84, 36.49], [-6.34, -2.29, 36.35], [-8.42, -1.29, 35.0], [-7.12, 3.75, 34.86], [-6.1, -0.52, 34.51], [-8.29, 1.02, 34.51], [-7.27, -3.26, 34.13], [-6.08, 1.83, 33.93], [-7.92, 2.72, 32.77], [-8.36, -1.3, 32.58], [-5.71, 3.53, 32.22], [-5.43, -1.75, 32.18], [-6.87, 0.8, 31.84], [-7.23, -3.26, 31.66], [-5.2, -0.01, 30.38], [-7.95, 2.71, 30.24], [-6.95, -1.58, 29.86], [-5.02, 2.31, 29.88], [-4.06, -1.98, 29.62], [-6.77, 0.73, 29.4], [-8.91, 1.78, 27.97], [-5.01, -0.06, 27.99], [-6.51, 2.43, 27.58], [-6.21, -2.78, 27.44], [-7.67, -0.13, 27.17], [-3.91, -2.07, 27.35]], "largest_force_eV_per_A": 0.072}, "notes_on_the_results": {"warnings": ["The slab of SiO₂ carries a field, by which its levels are put 0.56 eV higher at the interface than in its middle. The values are less sure for that.", "Alone, the slab of SiO₂ has states deep in its gap, as a face that isn't fully reconstructed does. Its bare levels, the dipole and the work may therefore be far from a real surface's, and so may the line-up where the crystals hardly bond.", "Alone, the slab of SiO₂ has rearranged, moving an atom of O by 1.9 Å. Its bare levels are that slab's, and the work is measured against it.", "The method joins the film to the table's slab again only where under 0.5 J/m² of work is left, so this joined cell is the search's own, and may not be the lowest. A lower one would have a higher work, and could have another line-up and dipole.", "The comparison with measurements had each search's own bare slabs and joined cell, so it doesn't test a work that is found this way."]}, "run_times": ["structure search with the learned potential PET-MAD and D3 (270 atoms): 699 s on 16 vCPUs (AMD EPYC).", "r²SCAN+rVV10 potentials and edges of a bulk crystal in our DFT code (9 atoms): 8 s on 16 vCPUs (AMD EPYC).", "HSE06 band edges of a bulk crystal in our DFT code (9 atoms): 16 s on 16 vCPUs (AMD EPYC).", "r²SCAN+rVV10 relaxation of a slab in our DFT code, 3 runs (108 to 270 atoms): 108 to 2,341 s each on 16 vCPUs (AMD EPYC, Intel Xeon).", "r²SCAN+rVV10 single point of a slab in our DFT code (270 atoms): 351 s on 60 vCPUs (AMD EPYC).", "r²SCAN+rVV10 single point of a slab in our DFT code, 2 runs (108 to 162 atoms): 86 to 173 s each on 16 vCPUs (AMD EPYC, Intel Xeon).", "r²SCAN+rVV10 single point of the table's slab in our DFT code (162 atoms): 210 s on 16 vCPUs (Intel Xeon).", "HSE06 band edges of SiO₂, at listed points and over the zone, in our DFT code (9 atoms): 8 s on 16 vCPUs (AMD EPYC)."]}